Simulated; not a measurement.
{"formula": "CaY2Si3O10", "space_group": "P-1", "property": "Bader charges", "method": {"name": "r²SCAN, with Bader's analysis of the density", "program": "our DFT code", "known_error": "In our tests on over 100 crystals, our DFT code's and VASP's mean charges of an element differed by 0.01 e in the median, and by about 0.3 e at most, in perchlorates, where our DFT code's match a calculation with all the electrons."}, "notes": ["Sites are numbered by element in the order of the structure's list, and are given only where an element's atoms differ by 0.05 e or more.", "A Bader charge is not an oxidation state: in a salt it's usually smaller, and in an alloy it also counts how the atoms share the space.", "Our own script averages the atoms' charges, and gives any maximum of the density on a bond between two like atoms of a non-metal or metalloid to those atoms.", "The remaining notes are on the crystal's structure and ground state.", "The gap in r²SCAN is typically 20 to 30% too narrow, by our tests."], "structure": {"cell": {"a": 6.67, "b": 6.817, "c": 9.191, "alpha": 72.89, "beta": 85.99, "gamma": 87.61}, "sites": [["Ca", "2i", 0.1071, 0.4271, 0.3136], ["Y", "2i", 0.3378, 0.2427, 0.6841], ["Y", "2i", 0.3631, 0.7501, 0.9926], ["Si", "2i", 0.169, 0.2322, 0.043], ["Si", "2i", 0.1669, 0.8659, 0.3337], ["Si", "2i", 0.3772, 0.7542, 0.6284], ["O", "2i", 0.0243, 0.2796, 0.6063], ["O", "2i", 0.0332, 0.706, 0.0435], ["O", "2i", 0.1061, 0.093, 0.2222], ["O", "2i", 0.2453, 0.5535, 0.7108], ["O", "2i", 0.2612, 0.9024, 0.4814], ["O", "2i", 0.3165, 0.4028, 0.0713], ["O", "2i", 0.3236, 0.108, 0.9539], ["O", "2i", 0.3307, 0.7457, 0.2485], ["O", "2i", 0.3873, 0.897, 0.7411], ["O", "2i", 0.4091, 0.3172, 0.4361]], "relaxed_in": "r²SCAN", "starting_structure": "a guess, made by putting other elements into another crystal's structure, and relaxing or resizing it with learned potentials"}, "values": {"mean_charges_e": {"Ca": 1.66, "Y": 2.31, "Si": 3.32, "O": -1.62}, "charges_of_unlike_sites_e": {"O1": -1.61, "O2": -1.6, "O3": -1.7, "O4": -1.61, "O5": -1.7, "O6": -1.6, "O7": -1.61, "O8": -1.61, "O9": -1.59, "O10": -1.6}, "mean_basin_volumes_Å3": {"Ca": 12.2, "Y": 12.5, "Si": 2.8, "O": 15.4}}, "ground_state": {"method": "r²SCAN", "program": "our DFT code", "energy_above_hull_meV_per_atom": 2, "magnetic_order": "none"}, "run_times": {"this_property": ["Our DFT code, r²SCAN single point with Bader charges (32 atoms, 120 k-points): 34 s on 16 vCPUs (AMD EPYC)."]}}